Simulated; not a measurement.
{"series": "Cu clusters on bare RuAl(110)", "what_changes": "the number of atoms", "about": "These values are gathered from the members' own records, and the series may have further members that aren't given here. A pair of members is compared in the methods that have both. The methods disagree on it if two put it in opposite orders, each by more than any stated margin, and it's otherwise too close to tell if one is within that margin. Signs are counted likewise. A percentage is null where the mean size is within the margin. Agreement between methods doesn't show that they're right.", "quantities": [{"quantity": "heaped less flat, for the whole cluster (positive if flat is lower), in eV", "methods_and_checks": ["Slab DFT in our DFT code, on the lowest flat and heaped clusters that a search with learned potentials and DFT found. Each semilocal method relaxed those, and any hybrid's or VASP's values are single points. A positive binding is a gain. One that breaks or much stretches a bond of the slab counts as reacted, and is used only where no other was found, or where most clusters react. A cluster is heaped if an atom sits on top of others, or stands over 1.2 Å above one and clearly further from the slab, so an upright one counts. Any other is called flat, and can be tilted, puckered or even three-dimensional. Either may be a saddle. This method missed our own marks against measurements. In r²SCAN+rVV10, dimers' binding on metals had a median error of 47% (0.09 eV; always guessing the measured median gives 34%), too strong in 6 of 14, with the right sign in 10 of 11 changes over 0.1 eV. Lone atoms' binding, nearly all on metals, had a median error of 26% (0.53 eV; always guessing the measured median gives 15%), too strong in 21 of 26, with the right sign in 48 of 62 changes over 0.1 eV. Whether the flat cluster of six is the lower gave the observed wetting in 50 of 59 pairs, and wrongly said 'wets' in 9 and 'does not wet' in 0, while guessing that metals alone are wetted gets 50. No nitride, silica or passivated face was among these. The search can miss a form's lowest cluster, and the slab, its mesh or a sheet's cell can be too small. A search of twice the effort from another seed, on 25 random pairs whose surface mostly stays intact, ended over 0.1 eV lower for 8 of 129 structures and as much higher for 1 (by at most 1.2 eV, or 11% of that one's binding against free atoms). It found 6 forms that the first hadn't, and missed 3. With a denser mesh (and a metal one layer thicker) or a wider sheet, the binding per atom of 12 clusters of four against free atoms moved by at most 0.09 eV (2%). Heaped less flat moved by at most 0.11 eV (10% of its mean size), but for one case whose new search missed the lowest heap, by 2.0 eV."], "members": [{"member": "2 atoms", "note": "Its own record lists doubts.", "PBEsol": 2.04, "RPBE": 1.57}, {"member": "3 atoms", "note": "Its own record lists doubts.", "PBEsol": 1.36, "r²SCAN+rVV10": 1.38, "RPBE": 0.97}, {"member": "4 atoms", "note": "Its own record lists doubts.", "PBEsol": 1.13, "r²SCAN+rVV10": 1.15, "RPBE": 0.81}, {"member": "5 atoms", "note": "Its own record lists doubts.", "PBEsol": 0.64, "r²SCAN+rVV10": 0.68, "RPBE": 0.42}, {"member": "6 atoms", "note": "Its own record lists doubts.", "PBEsol": 0.73, "r²SCAN+rVV10": 0.74, "RPBE": 0.58}], "agreement": {"margin": 0.05, "all methods": {"on_each_member's_sign": {"agree": 5, "disagree": 0}, "on_each_pair's_order": {"agree": 10, "disagree": 0}}, "RPBE against PBEsol": {"on_each_member's_sign": {"agree": 5, "disagree": 0}, "on_each_pair's_order": {"agree": 10, "disagree": 0}, "mean_difference": -0.31, "mean_absolute_difference_as_percent_of_the_mean_size": 26.3, "mean_absolute_difference_in_changes_between_members_as_percent_of_their_mean_size": 23.6}, "r²SCAN+rVV10 against PBEsol": {"on_each_member's_sign": {"agree": 4, "disagree": 0}, "on_each_pair's_order": {"agree": 6, "disagree": 0}, "mean_difference": 0.0225, "mean_absolute_difference_as_percent_of_the_mean_size": 2.3, "mean_absolute_difference_in_changes_between_members_as_percent_of_their_mean_size": 3.5}}}, {"quantity": "binding of the last atom, against a lone adatom, in eV", "methods_and_checks": ["Slab DFT in our DFT code, on the lowest flat and heaped clusters that a search with learned potentials and DFT found. Each semilocal method relaxed those, and any hybrid's or VASP's values are single points. A positive binding is a gain. One that breaks or much stretches a bond of the slab counts as reacted, and is used only where no other was found, or where most clusters react. A cluster is heaped if an atom sits on top of others, or stands over 1.2 Å above one and clearly further from the slab, so an upright one counts. Any other is called flat, and can be tilted, puckered or even three-dimensional. Either may be a saddle. This method missed our own marks against measurements. In r²SCAN+rVV10, dimers' binding on metals had a median error of 47% (0.09 eV; always guessing the measured median gives 34%), too strong in 6 of 14, with the right sign in 10 of 11 changes over 0.1 eV. Lone atoms' binding, nearly all on metals, had a median error of 26% (0.53 eV; always guessing the measured median gives 15%), too strong in 21 of 26, with the right sign in 48 of 62 changes over 0.1 eV. Whether the flat cluster of six is the lower gave the observed wetting in 50 of 59 pairs, and wrongly said 'wets' in 9 and 'does not wet' in 0, while guessing that metals alone are wetted gets 50. No nitride, silica or passivated face was among these. The search can miss a form's lowest cluster, and the slab, its mesh or a sheet's cell can be too small. A search of twice the effort from another seed, on 25 random pairs whose surface mostly stays intact, ended over 0.1 eV lower for 8 of 129 structures and as much higher for 1 (by at most 1.2 eV, or 11% of that one's binding against free atoms). It found 6 forms that the first hadn't, and missed 3. With a denser mesh (and a metal one layer thicker) or a wider sheet, the binding per atom of 12 clusters of four against free atoms moved by at most 0.09 eV (2%). Heaped less flat moved by at most 0.11 eV (10% of its mean size), but for one case whose new search missed the lowest heap, by 2.0 eV."], "members": [{"member": "2 atoms", "note": "Its own record lists doubts.", "PBEsol": 0.28, "r²SCAN+rVV10": 0.3, "RPBE": 0.24}, {"member": "3 atoms", "note": "Its own record lists doubts.", "PBEsol": 0.33, "r²SCAN+rVV10": 0.4, "RPBE": 0.19}, {"member": "4 atoms", "note": "Its own record lists doubts.", "PBEsol": 0.53, "r²SCAN+rVV10": 0.57, "RPBE": 0.37}, {"member": "5 atoms", "note": "Its own record lists doubts.", "PBEsol": 0.52, "r²SCAN+rVV10": 0.56, "RPBE": 0.4}, {"member": "6 atoms", "note": "Its own record lists doubts.", "PBEsol": 0.56, "r²SCAN+rVV10": 0.6, "RPBE": 0.42}], "agreement": {"margin": 0.05, "all methods": {"on_each_member's_sign": {"agree": 5, "disagree": 0}, "on_each_pair's_order": {"agree": 6, "disagree": 0, "too_close_to_tell": 4}}, "r²SCAN+rVV10 against PBEsol": {"on_each_member's_sign": {"agree": 5, "disagree": 0}, "on_each_pair's_order": {"agree": 6, "disagree": 0, "too_close_to_tell": 4}, "mean_difference": 0.042, "mean_absolute_difference_as_percent_of_the_mean_size": 9.5, "mean_absolute_difference_in_changes_between_members_as_percent_of_their_mean_size": 13.2}, "RPBE against PBEsol": {"on_each_member's_sign": {"agree": 5, "disagree": 0}, "on_each_pair's_order": {"agree": 6, "disagree": 0, "too_close_to_tell": 4}, "mean_difference": -0.12, "mean_absolute_difference_as_percent_of_the_mean_size": 27.0, "mean_absolute_difference_in_changes_between_members_as_percent_of_their_mean_size": 34.2}}}, {"quantity": "energy per atom over the bulk metal, in eV", "methods_and_checks": ["Slab DFT in our DFT code, on the lowest flat and heaped clusters that a search with learned potentials and DFT found. Each semilocal method relaxed those, and any hybrid's or VASP's values are single points. A positive binding is a gain. One that breaks or much stretches a bond of the slab counts as reacted, and is used only where no other was found, or where most clusters react. A cluster is heaped if an atom sits on top of others, or stands over 1.2 Å above one and clearly further from the slab, so an upright one counts. Any other is called flat, and can be tilted, puckered or even three-dimensional. Either may be a saddle. This method missed our own marks against measurements. In r²SCAN+rVV10, dimers' binding on metals had a median error of 47% (0.09 eV; always guessing the measured median gives 34%), too strong in 6 of 14, with the right sign in 10 of 11 changes over 0.1 eV. Lone atoms' binding, nearly all on metals, had a median error of 26% (0.53 eV; always guessing the measured median gives 15%), too strong in 21 of 26, with the right sign in 48 of 62 changes over 0.1 eV. Whether the flat cluster of six is the lower gave the observed wetting in 50 of 59 pairs, and wrongly said 'wets' in 9 and 'does not wet' in 0, while guessing that metals alone are wetted gets 50. No nitride, silica or passivated face was among these. The search can miss a form's lowest cluster, and the slab, its mesh or a sheet's cell can be too small. A search of twice the effort from another seed, on 25 random pairs whose surface mostly stays intact, ended over 0.1 eV lower for 8 of 129 structures and as much higher for 1 (by at most 1.2 eV, or 11% of that one's binding against free atoms). It found 6 forms that the first hadn't, and missed 3. With a denser mesh (and a metal one layer thicker) or a wider sheet, the binding per atom of 12 clusters of four against free atoms moved by at most 0.09 eV (2%). Heaped less flat moved by at most 0.11 eV (10% of its mean size), but for one case whose new search missed the lowest heap, by 2.0 eV."], "members": [{"member": "2 atoms", "note": "Its own record lists doubts.", "PBEsol": 0.43, "r²SCAN+rVV10": 0.51, "RPBE": 0.24}, {"member": "3 atoms", "note": "Its own record lists doubts.", "PBEsol": 0.37, "r²SCAN+rVV10": 0.43, "RPBE": 0.22}, {"member": "4 atoms", "note": "Its own record lists doubts.", "PBEsol": 0.29, "r²SCAN+rVV10": 0.34, "RPBE": 0.16}, {"member": "5 atoms", "note": "Its own record lists doubts.", "PBEsol": 0.24, "r²SCAN+rVV10": 0.29, "RPBE": 0.12}, {"member": "6 atoms", "note": "Its own record lists doubts.", "PBEsol": 0.2, "r²SCAN+rVV10": 0.26, "RPBE": 0.09}], "agreement": {"margin": 0.04, "all methods": {"on_each_member's_sign": {"agree": 5, "disagree": 0}, "on_each_pair's_order": {"agree": 7, "disagree": 0, "too_close_to_tell": 3}}, "r²SCAN+rVV10 against PBEsol": {"on_each_member's_sign": {"agree": 5, "disagree": 0}, "on_each_pair's_order": {"agree": 9, "disagree": 0, "too_close_to_tell": 1}, "mean_difference": 0.06, "mean_absolute_difference_as_percent_of_the_mean_size": 19.6, "mean_absolute_difference_in_changes_between_members_as_percent_of_their_mean_size": 11.9}, "RPBE against PBEsol": {"on_each_member's_sign": {"agree": 5, "disagree": 0}, "on_each_pair's_order": {"agree": 7, "disagree": 0, "too_close_to_tell": 3}, "mean_difference": -0.14, "mean_absolute_difference_as_percent_of_the_mean_size": 45.8, "mean_absolute_difference_in_changes_between_members_as_percent_of_their_mean_size": 32.2}}}]}